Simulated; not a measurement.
{"property": "wetting of a surface by a metal: the energies of its first pseudomorphic layers", "metal": "Ru", "substrate": "bare cubic TaN(100)", "series": ["Whole layers on bare cubic TaN(100), by the metal", "Whole layers of Ru, by the substrate"], "slab": "The slab was cut from the bulk crystal, with 3 atomic layers. The lowest is held at the bulk's places. Its cell has 6 atoms. Real cubic TaN has vacancies. A wider cell of this perfect, thin slab distorts, and gains about 0.17 eV for each top Ta, which this cell can't. It's soft, so the methods can differ widely on it. ", "method": "Plane-wave PAW DFT, with a dipole correction, a 15×15 k-mesh and 0.15 eV of Gaussian smearing, from which the energies are extrapolated to none. r²SCAN+rVV10 (cutoff 510 eV) chose the structures. PBEsol (510 eV), rev-vdW-DF2 (510 eV) and RPBE (510 eV) relaxed those again wherever they give a value, with no wider search. All are on r²SCAN+rVV10's lattice. In the DFT code each final energy had a search for lower electronic states with collinear spins, which doesn't try every magnetic order. There is no spin–orbit, zero-point or thermal term, and no vibrations were calculated. The free atom is in each method's lowest state, which needn't be the real atom's.", "search": "Each layer has one atom in the face's smallest cell. It was relaxed from several symmetric places on each of the lowest stacks so far. Each method then relaxed the best again from a shifted start with no symmetry, while the other places may be saddles. Each unslid stack that led in a method was also begun with the slab's free planes slid, with and without the buckling that goes with that, and the other methods also began from the lowest unslid stack. The face's smallest cell allows nothing with a longer period, such as a slightly denser or looser layer, a dislocation, a ripple, or an alloy or antiferromagnetic order within a layer, any of which could lie lower. The clean face is unreconstructed too, which favours wetting where the real one reconstructs.", "definitions": "A layer's energy is the best stack's with it less the best without it, for each atom, over the unstrained bulk metal. If the first is negative, a whole layer is lower than large islands on this bare surface, so the metal wets it in equilibrium. If it's positive, this pseudomorphic layer alone doesn't wet.", "known_errors": "This method missed our own mark against measurements. In r²SCAN+rVV10 the first layer's sign gave the observed growth in 29 of 35 pairs, and wrongly said 'wets' in 1 and 'does not wet' in 5, while guessing that metals alone are wetted gets 29. Most of the latter misses are cobalt's. Real growth needn't be in equilibrium, and no nitride or carbide was among those pairs. On twelve of their own faces, metals' layers, which should be zero, were within 0.04 eV of it (about 1% of their cohesive energies). The smallest cell can hold a layer that isn't stable. ", "doubts": ["Some of these results are doubtful; see the notes after them."], "layers'_energies_over_the_bulk_metal_eV": {"layer 1": {"r²SCAN+rVV10": 0.78, "PBEsol": 1.16, "rev-vdW-DF2": 0.95, "RPBE": 0.77}, "layer 2": {"r²SCAN+rVV10": 0.6, "PBEsol": 0.77, "rev-vdW-DF2": 0.67, "RPBE": 0.56}, "layer 3": {"r²SCAN+rVV10": 0.2, "PBEsol": 0.13, "rev-vdW-DF2": 0.15, "RPBE": 0.2}}, "agreement_on_the_sign": {"layer 1": "all 4 methods agree", "layer 2": "all 4 methods agree", "layer 3": "all 4 methods agree"}, "first_layer's_change_of_the_surface_energy_J_per_m2": {"r²SCAN+rVV10": 1.29, "PBEsol": 1.93, "rev-vdW-DF2": 1.58, "RPBE": 1.28}, "first_layer's_binding_against_free_atoms_eV": {"r²SCAN+rVV10": 5.89, "PBEsol": 6.61, "rev-vdW-DF2": 6.21, "RPBE": 5.2}, "free_atom's_unpaired_electrons": {"r²SCAN+rVV10": 4.0, "PBEsol": 4.0, "rev-vdW-DF2": 4.0, "RPBE": 4.0}, "bulk_metal_cohesive_energy_eV": {"r²SCAN+rVV10": 6.67, "PBEsol": 7.77, "rev-vdW-DF2": 7.16, "RPBE": 5.98}, "in_r²SCAN+rVV10": {"surface_cell_ang": [[3.102, 0.0], [0.0, 3.102]], "bulk_metal": "hcp, with a = 2.697 Å and c = 4.253 Å", "principal_strains_of_the_layers_percent": {"against bcc (100) at the same volume per atom": [3.7, 3.7]}, "clean_slab": {"work_function_eV": 3.38}, "with 1 layer": {"neighbours_beneath_from_the_first_layer_up": ["1 N at 2.02 Å, and straight above N at a depth of 2.02 Å"], "bader_charges_from_the_first_layer_up_e": [-0.32], "Hirshfeld_moments_from_the_first_layer_up_muB": [0.0], "top_layer's_d_band_centre_within_-10_to_8_eV_of_the_Fermi_level_eV": -1.15, "work_function_eV": 3.87, "atoms_ang": ["Ta 0.000 0.000 2.000", "N 1.551 1.551 2.000", "N 0.402 0.402 4.503", "Ta 1.946 1.946 4.128", "Ta 0.397 0.397 6.745", "N 1.944 1.944 6.355", "Ru 1.962 1.962 8.377"]}, "with 2 layers": {"neighbours_beneath_from_the_first_layer_up": ["1 N at 2.08 Å, and straight above N at a depth of 2.08 Å", "4 Ru at 2.66 Å, and straight above Ta at a depth of 3.29 Å"], "bader_charges_from_the_first_layer_up_e": [-0.24, 0.01], "Hirshfeld_moments_from_the_first_layer_up_muB": [0.74, 2.22], "top_layer's_d_band_centre_within_-10_to_8_eV_of_the_Fermi_level_eV": -1.24, "work_function_eV": 4.42, "atoms_ang": ["Ta 0.000 0.000 2.000", "N 1.551 1.551 2.000", "N 0.411 0.411 4.675", "Ta 1.962 1.962 4.179", "Ta 0.399 0.399 6.820", "N 1.951 1.951 6.522", "Ru 1.954 1.954 8.600", "Ru 3.505 3.505 10.110"]}, "with 3 layers": {"neighbours_beneath_from_the_first_layer_up": ["1 N at 2.09 Å, and straight above N at a depth of 2.09 Å", "3 Ru at 2.70 Å and 1 Ru at 2.71 Å, and straight above Ta at a depth of 3.33 Å", "4 Ru at 2.49 Å and 1 Ru at 2.75 Å, and straight above Ru at a depth of 2.75 Å"], "bader_charges_from_the_first_layer_up_e": [-0.25, 0.07, -0.09], "Hirshfeld_moments_from_the_first_layer_up_muB": [0.54, 1.11, 0.86], "top_layer's_d_band_centre_within_-10_to_8_eV_of_the_Fermi_level_eV": -1.54, "work_function_eV": 4.18, "atoms_ang": ["Ta 0.000 0.000 2.000", "N 1.551 1.551 2.000", "N 0.419 0.419 4.644", "Ta 1.963 1.963 4.175", "Ta 0.408 0.408 6.812", "N 1.959 1.959 6.469", "Ru 1.965 1.965 8.560", "Ru 3.514 3.514 10.142", "Ru 5.065 5.065 11.314"]}}, "notes_on_the_results": {"doubts": ["With the stack of 1, a layer moved from r²SCAN+rVV10's structure by 0.6 Å in PBEsol, so that energy is of another structure, which also affects any that is counted from it.", "Under the stack of 1 an atom of the substrate moved by 0.7 Å in r²SCAN+rVV10, 0.7 Å in rev-vdW-DF2 and 0.8 Å in RPBE, so the energy there includes a change of the substrate itself.", "Under the stack of 2 an atom of the substrate moved by 0.8 Å in r²SCAN+rVV10, 0.7 Å in PBEsol, 0.8 Å in rev-vdW-DF2 and 0.8 Å in RPBE, so the energy there includes a change of the substrate itself.", "Under the stack of 3 an atom of the substrate moved by 0.8 Å in r²SCAN+rVV10, 0.7 Å in PBEsol, 0.8 Å in rev-vdW-DF2 and 0.8 Å in RPBE, so the energy there includes a change of the substrate itself."]}, "run_times": ["r²SCAN+rVV10 relaxation of a clean slab (6 atoms): 105 s on 16 vCPUs (AMD EPYC).", "r²SCAN+rVV10 relaxation of whole layers, with the search for lower states, in the DFT code, 20 runs (7 to 9 atoms): 189 to 1,295 s each on 8 vCPUs (AMD EPYC, Intel Xeon).", "r²SCAN+rVV10 relaxation of whole layers from a shifted start, with no symmetry, in the DFT code, 7 runs (7 to 9 atoms): 124 to 443 s each on 8 vCPUs (AMD EPYC, Intel Xeon).", "PBEsol relaxation of a clean slab, 2 runs (6 atoms): 7 to 44 s each on 16 vCPUs (AMD EPYC).", "PBEsol relaxation of whole layers, with the search for lower states, in the DFT code, 14 runs (7 to 9 atoms): 56 to 413 s each on 8 vCPUs (AMD EPYC, Intel Xeon).", "PBEsol relaxation of whole layers from a shifted start, with no symmetry, in the DFT code, 6 runs (7 to 9 atoms): 58 to 215 s each on 8 vCPUs (AMD EPYC, Intel Xeon).", "rev-vdW-DF2 relaxation of a clean slab, 2 runs (6 atoms): 9 to 40 s each on 16 vCPUs (AMD EPYC).", "rev-vdW-DF2 relaxation of whole layers, with the search for lower states, in the DFT code, 12 runs (7 to 9 atoms): 61 to 564 s each on 8 vCPUs (AMD EPYC, Intel Xeon).", "rev-vdW-DF2 relaxation of whole layers from a shifted start, with no symmetry, in the DFT code, 6 runs (7 to 9 atoms): 32 to 380 s each on 8 vCPUs (AMD EPYC, Intel Xeon).", "RPBE relaxation of a clean slab, 2 runs (6 atoms): 10 to 50 s each on 16 vCPUs (AMD EPYC).", "RPBE relaxation of whole layers, with the search for lower states, in the DFT code, 12 runs (7 to 9 atoms): 64 to 486 s each on 8 vCPUs (AMD EPYC, Intel Xeon).", "RPBE relaxation of whole layers from a shifted start, with no symmetry, in the DFT code, 6 runs (7 to 9 atoms): 55 to 193 s each on 8 vCPUs (AMD EPYC, Intel Xeon).", "r²SCAN+rVV10 single point of a clean slab, with the search for lower states, in the DFT code (6 atoms): 117 s on 16 vCPUs (AMD EPYC).", "r²SCAN+rVV10 states of a free atom in the DFT code (1 atoms): 43 s on 8 vCPUs (AMD EPYC).", "r²SCAN+rVV10 relaxation of a bulk metal in the DFT code (2 atoms): 17 s on 8 vCPUs (AMD EPYC).", "PBEsol single point of a clean slab, with the search for lower states, in the DFT code (6 atoms): 31 s on 16 vCPUs (AMD EPYC).", "PBEsol states of a free atom in the DFT code (1 atoms): 14 s on 8 vCPUs (AMD EPYC).", "PBEsol relaxation of a bulk metal in the DFT code (2 atoms): 10 s on 8 vCPUs (AMD EPYC).", "rev-vdW-DF2 single point of a clean slab, with the search for lower states, in the DFT code (6 atoms): 46 s on 16 vCPUs (AMD EPYC).", "rev-vdW-DF2 states of a free atom in the DFT code (1 atoms): 30 s on 8 vCPUs (AMD EPYC).", "rev-vdW-DF2 relaxation of a bulk metal in the DFT code (2 atoms): 11 s on 8 vCPUs (AMD EPYC).", "RPBE single point of a clean slab, with the search for lower states, in the DFT code (6 atoms): 33 s on 16 vCPUs (AMD EPYC).", "RPBE states of a free atom in the DFT code (1 atoms): 18 s on 8 vCPUs (AMD EPYC).", "RPBE relaxation of a bulk metal in the DFT code (2 atoms): 10 s on 8 vCPUs (AMD EPYC)."]}